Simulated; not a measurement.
{"material": "Pm-3m ZrRu(100) on P4₂/mnm RuIn₃(100)", "family": "metals on semiconductors and insulators", "design": {"substrate": "RuIn3", "film": "ZrRu", "fit": 1}, "method": "One abrupt interface between two stoichiometric slabs in vacuum, at 0 K, with the film strained to the substrate. Indices are on the axes of each space group's standard setting. Each crystal was relaxed beforehand in r²SCAN+rVV10 in VASP. The learned potential PET-MAD ranked its faces and endings, and with D3 chose the arrangement, and but for magnetic metals and some other magnets set the film's thinning and inner displacements and each slab's far face, which DFT holds as they are. r²SCAN+rVV10 in our DFT code (PAW, 480 eV, dipole correction) relaxed up to 6 Å on each side of the interface, and the same atoms of each slab alone, for up to three pairs of endings. The values are those of the pair with the highest work of separation less the cost of its two cuts, which is the potential's less what the bare slabs gain in DFT. Band edges are those of the unstrained bulk crystals in HSE06, plus any spin–orbit shift from r²SCAN in VASP, lined up by the atoms' potentials in each slab's middle, and followed to the interface along any field there.", "check_against_measurements": {"summary": "The barriers were compared with published measurements on 249 pairs, whatever face was measured and with a pair's two barriers related by its measured gap, and were 0.45 eV off for electrons and 0.53 for holes (root mean square), with the largest misses on wide gaps. Their differences between two substrates under one metal beat predicting none, though for electrons only narrowly without the gaps of over 5 eV, but those between two metals on one substrate didn't: they were 0.44 eV off against 0.38, though 70% of those measured at 0.2 eV or more had the right sign. The works were compared with those of 62 pairs, mostly from liquid drops on ceramics or glass and then raised by 28% (the median by which the solid metals' calculated surface energies exceed their liquids' measured surface tensions), and were 0.76 J/m² too high on average, most of all on nitrides, SiC and diamond, and their differences were worse than predicting none (1.04 against 0.54 J/m²). The dipole is unchecked. Where two metals' barriers were calculated to differ by 0.65 eV or more, the measured difference was typically a third of that, so a ranking of metals is the calculation's, and may not hold in real contacts. The 25 electron barriers that were calculated at 0.6 eV or less, with 1.5 eV or more for holes, were 0.5 eV too low on average. About a fifth of the library was added after this comparison: most of its magnets, ordered alloys and semimetals, every crystal of over 24 atoms, and those with Pr, Nd or a noble gas. Eleven electron barriers with those metals, seven of them Cr's, were then 0.77 eV off, or 0.43 without Cr on BN, which was 2.2 eV too low. Three more were stopped unfinished.", "properties": {"electron barrier": {"bar": "missed, with an error in a change of substrate of 0.63 eV, against a bar of 0.40 and 1.31 for predicting no change", "least_change_taken_as_resolved": "0.65 eV"}, "hole barrier": {"bar": "missed, with an error in a change of substrate of 0.80 eV, against a bar of 0.40 and 1.71 for predicting no change", "least_change_taken_as_resolved": "0.8 eV"}}, "failed": {"a barrier's change between two metals on one substrate": "an error of 0.44 eV, against a bar of 0.40 and 0.38 for predicting no change", "work of separation": "an error in a change of 1.04 J/m², against a bar of 0.45 and 0.54 for predicting no change"}}, "known_limit": "Against measurements of liquid metals on crystals with a gap, this method's works of separation did worse than predicting no change. They are those of ideal, clean faces, and can be many times the measured ones, above all on diamond, SiC and nitrides.", "warnings": ["Nothing tests how far the two crystals would react in time, or whether this interface could be grown. Other faces, endings or oxygen contents can give very different values."], "caution": "Some of these results are doubtful; see the notes after them.", "substrate": {"formula": "RuIn3", "space_group": "P4_2/mnm", "lattice_lengths_A": [7.008, 7.008, 7.279], "face": "(100)", "cells_in_the_ending": 1, "outer_planes_before_relaxing": "In, RuIn₂ at 1.1 Å, RuIn₂ at 2.4 Å (the cut goes through a plane of In₂, and leaves it partly filled, with In)", "on_the_relaxed_bare_face": "each element's outermost atom lies at a depth of 0.0 Å for In and 1.1 Å for Ru", "hse06_gap_eV": 0.56, "r2scan_rvv10_gap_without_spin_orbit_coupling_eV": 0.38, "spin_orbit_coupling_included": true, "bare_ionisation_energy_eV": 4.48, "bare_electron_affinity_eV": 3.92}, "film": {"formula": "ZrRu", "space_group": "Pm-3m", "lattice_lengths_A": [3.254, 3.254, 3.254], "face": "(100)", "cells_in_the_ending": 1, "outer_planes_before_relaxing": "Ru, Zr at 1.6 Å", "on_the_relaxed_bare_face": "each element's outermost atom lies at a depth of 0.0 Å for Ru and 1.3 Å for Zr", "note": "The lattice lengths are the unstrained crystal's, and the bare levels the strained film's.", "bare_work_function_eV": 3.97}, "fit": "5 cells of ZrRu(100) on 1 of RuIn₃(100), with [02-1] along [010], in 51.0 Å² and 96 atoms; the film is strained by +0.0% and −3.7% in the plane and +1.0% along its normal", "values": {"electron_barrier_eV": 0.35, "hole_barrier_eV": 0.21, "work_of_separation_J_per_m2": 3.47, "shortest_distance_across_A": 2.7, "interface_dipole_eV": -0.29}, "standard_errors": {"electron_barrier_eV": 0.2, "hole_barrier_eV": 0.2, "interface_dipole_eV": 0.2}, "definitions": {"electron_barrier_eV": "The substrate's conduction edge less the Fermi level.", "hole_barrier_eV": "The Fermi level less the substrate's valence edge.", "work_of_separation_J_per_m2": "The energy to part the interface into two relaxed slabs, with the film still strained.", "shortest_distance_across_A": "The shortest distance between an atom of the substrate and one of the film.", "interface_dipole_eV": "How far joining raises the film's levels against the substrate's, from where a common vacuum level puts them.", "standard_errors": "Rough allowances for tied endings, a field in a slab, charge in r²SCAN's bands or a semimetal's gap on the k-mesh. They aren't statistical, and leave out the method's own error."}, "search": ["the learned potential PET-MAD, with D3's dispersion, relaxed 32 placings of 2 pairs of endings, and has a work of separation of 3.66 J/m² for this one", "RuIn₃ ends, before relaxing and in one cell of its face, in In, RuIn₂ at 1.1 Å, RuIn₂ at 2.4 Å (the cut goes through a plane of In₂, and leaves it partly filled, with In)", "ZrRu ends, before relaxing and in one cell of its face, in Ru, Zr at 1.6 Å"], "other_endings": ["in the same DFT with ZrRu ending in Zr, Ru at 1.6 Å, which ranks 0.11 J/m² behind: electron barrier 0.35 eV, hole barrier 0.21 eV, dipole +0.06 eV and work of separation 3.36 J/m², with a bare work function of 4.32 eV for ZrRu and Zr–Ru nearest across (its joined cell's furthest atom, of In, moved 2.11 Å; less sure, for charge in r²SCAN's own bands, states deep in a bare slab's gap, a rearranged joined cell and a rearranged bare slab)"], "bonding": "shortest distance across 2.70 Å (Ru–Ru, the film's atom first); contacts within 1.17 times their covalent radii and 0.7 Å of both atoms' shortest: Ru–Ru 9.8 per nm² at 2.70–3.09 Å, Ru–In 31.4 per nm² at 2.73–3.19 Å, Zr–In 7.8 per nm² at 3.18–3.35 Å, Zr–Ru 2.0 per nm² at 3.21 Å", "structure": {"cell_A": [[7.008, 0.0, 0.0], [0.0, 7.279, 0.0], [0.0, 0.0, 50.4]], "symbols": "In In In Ru Ru In In In In In In Ru Ru In In In In In In Ru Ru In In In In In In Ru Ru In In In In In In Ru Ru In In In In In In Ru Ru In In In In In In Ru Ru In In In Zr Ru Zr Ru Zr Ru Zr Ru Zr Ru Zr Ru Zr Ru Zr Ru Zr Ru Zr Ru Zr Ru Zr Ru Zr Ru Zr Ru Zr Ru Zr Ru Zr Ru Zr Ru Zr Ru Zr Ru", "substrate_atoms": 56, "positions_from_the_learned_potential_A": [[6.76, 3.64, 6.9], [2.44, 1.85, 8.06], [2.44, 5.42, 8.06], [4.46, 3.64, 8.18], [1.14, 7.28, 9.46], [5.97, 5.62, 9.17], [5.97, 1.66, 9.18], [3.54, 7.28, 10.49], [3.5, 3.64, 10.51], [1.05, 1.76, 11.55], [1.06, 5.52, 11.54], [5.92, 0.0, 11.58], [2.41, 3.64, 12.88], [4.59, 5.36, 12.89], [4.59, 1.92, 12.89], [0.0, 3.64, 13.98], [0.0, 0.0, 13.98], [2.42, 1.92, 15.06], [2.42, 5.36, 15.06], [4.6, 3.64, 15.07], [1.09, 0.0, 16.39], [5.92, 5.56, 16.39], [5.92, 1.72, 16.39], [3.5, 0.0, 17.48], [3.5, 3.64, 17.48], [1.09, 1.72, 18.57], [1.09, 5.56, 18.57], [5.92, 0.0, 18.57], [2.41, 3.64, 19.89], [4.59, 5.36, 19.89], [4.59, 1.92, 19.89], [0.0, 3.64, 20.98], [0.0, 0.0, 20.98], [2.42, 1.92, 22.07], [2.42, 5.36, 22.07], [4.6, 3.64, 22.07], [1.09, 0.0, 23.4], [5.92, 5.56, 23.4], [5.92, 1.72, 23.4], [3.5, 0.0, 24.49], [3.5, 3.64, 24.49], [1.09, 1.72, 25.58], [1.09, 5.56, 25.58], [5.92, 0.0, 25.58], [2.45, 3.69, 26.83], [4.76, 5.24, 26.84], [4.35, 1.7, 26.98], [0.05, 3.56, 27.92], [6.88, 0.05, 28.06], [3.61, 0.99, 30.23], [2.52, 5.86, 28.56], [4.58, 3.43, 28.96], [0.91, 6.9, 30.42], [5.42, 5.49, 30.34], [6.54, 2.17, 30.42], [2.28, 3.75, 30.41], [5.17, 5.31, 43.5], [4.47, 3.13, 41.88], [5.17, 5.31, 40.18], [4.47, 3.13, 38.54], [5.17, 5.31, 36.88], [4.47, 3.12, 35.29], [5.17, 5.3, 33.57], [4.48, 3.14, 32.04], [6.57, 2.4, 43.5], [5.87, 0.21, 41.88], [6.57, 2.4, 40.18], [5.87, 0.22, 38.54], [6.57, 2.4, 36.89], [5.86, 0.21, 35.3], [6.56, 2.4, 33.6], [5.87, 0.18, 32.15], [2.36, 3.86, 43.5], [1.66, 1.67, 41.88], [2.37, 3.86, 40.18], [1.66, 1.67, 38.54], [2.37, 3.85, 36.89], [1.66, 1.67, 35.29], [2.38, 3.86, 33.58], [1.63, 1.64, 32.11], [3.76, 0.94, 43.5], [3.06, 6.04, 41.88], [3.77, 0.95, 40.18], [3.07, 6.04, 38.54], [3.77, 0.95, 36.88], [3.07, 6.03, 35.27], [3.76, 0.94, 33.56], [3.05, 6.08, 32.01], [0.96, 6.77, 43.5], [0.26, 4.58, 41.88], [0.97, 6.77, 40.18], [0.26, 4.58, 38.54], [0.97, 6.77, 36.89], [0.26, 4.58, 35.29], [0.97, 6.75, 33.6], [0.32, 4.61, 32.1]], "relaxed_positions_A": [[6.76, 3.64, 6.9], [2.44, 1.85, 8.06], [2.44, 5.42, 8.06], [4.46, 3.64, 8.18], [1.14, 7.28, 9.46], [5.97, 5.62, 9.17], [5.97, 1.66, 9.18], [3.54, 7.28, 10.49], [3.5, 3.64, 10.51], [1.05, 1.76, 11.55], [1.06, 5.52, 11.54], [5.92, 0.0, 11.58], [2.41, 3.64, 12.88], [4.59, 5.36, 12.89], [4.59, 1.92, 12.89], [0.0, 3.64, 13.98], [0.0, 0.0, 13.98], [2.42, 1.92, 15.06], [2.42, 5.36, 15.06], [4.6, 3.64, 15.07], [1.09, 0.0, 16.39], [5.92, 5.56, 16.39], [5.92, 1.72, 16.39], [3.5, 0.0, 17.48], [3.5, 3.64, 17.48], [1.09, 1.72, 18.57], [1.09, 5.56, 18.57], [5.92, 0.0, 18.57], [2.41, 3.64, 19.89], [4.59, 5.36, 19.89], [4.59, 1.92, 19.89], [0.0, 3.64, 20.98], [0.0, 0.0, 20.98], [2.42, 1.92, 22.07], [2.42, 5.36, 22.07], [4.6, 3.64, 22.07], [1.09, 0.0, 23.4], [5.92, 5.56, 23.4], [5.92, 1.72, 23.4], [3.5, 0.0, 24.49], [3.5, 3.64, 24.49], [1.09, 1.72, 25.58], [1.09, 5.56, 25.58], [5.92, 0.0, 25.58], [2.46, 3.69, 26.89], [4.76, 5.22, 26.84], [4.3, 1.66, 26.98], [0.03, 3.53, 27.88], [6.87, 0.09, 28.05], [3.56, 1.03, 30.19], [2.46, 5.88, 28.53], [4.56, 3.4, 28.98], [0.91, 6.89, 30.42], [5.44, 5.49, 30.32], [6.55, 2.18, 30.4], [2.27, 3.8, 30.4], [5.18, 5.32, 43.5], [4.48, 3.13, 41.89], [5.19, 5.32, 40.19], [4.48, 3.14, 38.55], [5.18, 5.32, 36.88], [4.48, 3.14, 35.29], [5.17, 5.32, 33.57], [4.5, 3.17, 32.06], [6.58, 2.41, 43.5], [5.88, 0.22, 41.89], [6.59, 2.41, 40.19], [5.88, 0.22, 38.55], [6.58, 2.41, 36.89], [5.88, 0.23, 35.29], [6.57, 2.43, 33.59], [5.93, 0.18, 32.15], [2.38, 3.86, 43.5], [1.68, 1.68, 41.89], [2.38, 3.87, 40.19], [1.68, 1.68, 38.55], [2.38, 3.87, 36.89], [1.69, 1.69, 35.29], [2.39, 3.87, 33.57], [1.64, 1.65, 32.12], [3.78, 0.95, 43.5], [3.08, 6.05, 41.89], [3.78, 0.95, 40.19], [3.08, 6.05, 38.55], [3.78, 0.96, 36.88], [3.09, 6.05, 35.29], [3.79, 0.96, 33.54], [3.05, 6.1, 32.02], [0.98, 6.77, 43.5], [0.28, 4.59, 41.89], [0.98, 6.78, 40.19], [0.28, 4.59, 38.55], [0.98, 6.78, 36.9], [0.27, 4.59, 35.3], [1.0, 6.77, 33.62], [0.32, 4.64, 32.13]], "largest_force_eV_per_A": 0.025}, "notes_on_the_results": {"warnings": ["Alone, the slab of RuIn₃ has states deep in its gap, as a face that isn't fully reconstructed does. Its bare levels, the dipole and the work may therefore be far from a real surface's, and so may the line-up where the crystals hardly bond.", "The Fermi level has reached r²SCAN's own valence band, whose carriers hold it back, so the barriers are less sure. The edges are read just behind the relaxed atoms.", "The joined cell has rearranged, moving an atom of In in RuIn₃ by 1.8 Å, and another search could end elsewhere.", "Alone, the slab of RuIn₃ has rearranged, moving an atom of In by 3.6 Å. Its bare levels are that slab's, and the work is measured against it."]}, "run_times": ["structure search with the learned potential PET-MAD and D3 (96 atoms): 216 s on 16 vCPUs (AMD EPYC).", "r²SCAN+rVV10 potentials and edges of a bulk crystal in our DFT code (16 atoms): 7 s on 16 vCPUs (AMD EPYC).", "HSE06 band edges of a bulk crystal in our DFT code (16 atoms): 5 s on 60 vCPUs (AMD EPYC).", "r²SCAN+rVV10 relaxation of a slab in our DFT code, 5 runs (40 to 96 atoms): 40 to 387 s each on 16 vCPUs (Intel Xeon).", "r²SCAN+rVV10 single point of a slab in our DFT code, 2 runs (96 atoms): 177 to 274 s each on 60 vCPUs (AMD EPYC, Intel Xeon).", "r²SCAN+rVV10 single point of a slab in our DFT code, 3 runs (40 to 56 atoms): 44 to 194 s each on 16 vCPUs (Intel Xeon)."]}